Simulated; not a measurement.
{"material": "P-4m2 InGaSb₂(100) [zincblende (110)] on P6₃/mmc InGaO₃(10-12)", "family": "junctions of semiconductors and insulators", "design": {"substrate": "InGaO3", "film": "InGaSb2", "fit": 1}, "method": "One abrupt interface between two stoichiometric slabs in vacuum, at 0 K, with the film strained to the substrate. Indices are on the axes of each space group's standard setting. Each crystal was relaxed beforehand in r²SCAN+rVV10 in VASP. The learned potential PET-MAD ranked its faces and endings, and with D3 chose the arrangement, and but for magnetic metals and some other magnets set the film's thinning and inner displacements and each slab's far face, which DFT holds as they are. r²SCAN+rVV10 in our DFT code (PAW, 480 eV, dipole correction) relaxed up to 6 Å on each side of the interface, and the same atoms of each slab alone, for up to three pairs of endings. The values are those of the pair with the highest work of separation less the cost of its two cuts, which is the potential's less what the bare slabs gain in DFT. Band edges are those of the unstrained bulk crystals in HSE06, plus any spin–orbit shift from r²SCAN in VASP, lined up by the atoms' potentials in each slab's middle, and followed to the interface along any field there.", "check_against_measurements": {"summary": "The valence offsets were compared with published measurements on 103 pairs, whatever face was measured, and the conduction offsets on 40, many of them derived from measured gaps. They were 0.91 and 0.93 eV off (root mean square). Half of the valence offsets were within 0.38 eV, but 19 missed by over 1 eV, and the worst by 3.9 eV. Sorted afterwards, those with a face that is said to be made neutral by a partly filled plane, or with a warning of a field, did no better than predicting no change, and those with a gap of over 6 eV were about 1.2 eV off. The work and the dipole are unchecked. About a fifth of the library was added after this comparison: most of its magnets, ordered alloys and semimetals, every crystal of over 24 atoms, and those with Pr, Nd or a noble gas.", "properties": {"valence offset": {"bar": "missed, with a mean error in a change of 0.92 eV, against a bar of 0.35 and 1.76 for predicting no change", "least_change_taken_as_resolved": "0.95 eV"}, "conduction offset": {"bar": "missed, with a mean error in a change of 0.70 eV, against a bar of 0.35 and 1.42 for predicting no change", "least_change_taken_as_resolved": "0.95 eV"}}}, "warnings": ["Under this face, InGaSb₂'s ordered cell has planes with unlike shares of In and Ga, where a random alloy's are alike. So its bare levels and the values belong to this ordering and ending, and needn't be the alloy's.", "InGaSb₂ is a small ordered cell, which stands for a crystal whose mixed atoms are usually disordered. Its gap and band edges may differ from a random one's by a few tenths of an eV.", "Nothing tests how far the two crystals would react in time, or whether this interface could be grown. Other faces, endings or oxygen contents can give very different values."], "caution": "Some of these results are doubtful; see the notes after them.", "substrate": {"formula": "InGaO3", "space_group": "P6_3/mmc", "lattice_lengths_A": [3.322, 3.322, 12.027], "face": "(10-12)", "cells_in_the_ending": 1, "outer_planes_before_relaxing": "O₂, GaO at 0.9 Å, In₂ at 1.3 Å, GaO at 1.7 Å (the cut goes through a plane of O₄, and leaves it partly filled, with O₂)", "on_the_relaxed_bare_face": "each element's outermost atom lies at a depth of 0.0 Å for O, 0.9 Å for Ga and 1.0 Å for In", "hse06_gap_eV": 3.3, "r2scan_rvv10_gap_without_spin_orbit_coupling_eV": 2.19, "spin_orbit_coupling_included": true, "bare_ionisation_energy_eV": 9.21, "bare_electron_affinity_eV": 5.92}, "film": {"formula": "InGaSb2", "space_group": "P-4m2", "lattice_lengths_A": [4.445, 4.445, 6.388], "face": "(100)", "cells_in_the_ending": 1, "outer_planes_before_relaxing": "GaSb, InSb at 2.2 Å", "on_the_relaxed_bare_face": "each element's outermost atom lies at a depth of 0.0 Å for Sb, 0.9 Å for Ga and 2.3 Å for In", "note": "The lattice lengths are the unstrained crystal's, and the bare levels the strained film's.", "hse06_gap_eV": 0.11, "r2scan_rvv10_gap_without_spin_orbit_coupling_eV": 0.06, "spin_orbit_coupling_included": true, "bare_ionisation_energy_eV": 4.66, "bare_electron_affinity_eV": 4.54}, "fit": "3 cells of InGaSb₂(100) on 2 of InGaO₃(10-12), with [001] along [1-210], in 88.6 Å² and 200 atoms; the film is strained by +4.0% and +0.0% in the plane and −1.6% along its normal", "values": {"valence_offset_eV": 3.49, "conduction_offset_eV": 0.31, "work_of_separation_J_per_m2": 0.94, "shortest_distance_across_A": 1.88, "interface_dipole_eV": -1.06, "alignment": "a broken gap (type III), with the lower conduction edge in InGaO₃ and the higher valence edge in InGaSb₂"}, "standard_errors": {"valence_offset_eV": 0.2, "conduction_offset_eV": 0.2, "interface_dipole_eV": 0.2}, "definitions": {"valence_offset_eV": "The film's valence edge less the substrate's.", "conduction_offset_eV": "The film's conduction edge less the substrate's.", "work_of_separation_J_per_m2": "The energy to part the interface into two relaxed slabs, with the film still strained.", "shortest_distance_across_A": "The shortest distance between an atom of the substrate and one of the film.", "interface_dipole_eV": "How far joining raises the film's levels against the substrate's, from where a common vacuum level puts them.", "standard_errors": "Rough allowances for tied endings, a field in a slab, charge in r²SCAN's bands or a semimetal's gap on the k-mesh. They aren't statistical, and leave out the method's own error."}, "search": ["the learned potential PET-MAD, with D3's dispersion, relaxed 32 placings of 2 pairs of endings, and has a work of separation of 1.12 J/m² for this one", "InGaO₃ ends, before relaxing and in one cell of its face, in O₂, GaO at 0.9 Å, In₂ at 1.3 Å, GaO at 1.7 Å (the cut goes through a plane of O₄, and leaves it partly filled, with O₂)", "InGaSb₂ ends, before relaxing and in one cell of its face, in GaSb, InSb at 2.2 Å", "InGaSb₂'s indices are on its ordered cell's axes, and its (100) is the (110) face of its parent zincblende"], "other_endings": ["in the same DFT with InGaSb₂ ending in InSb, GaSb at 2.2 Å, which ranks 0.07 J/m² behind: valence offset +3.53 eV, conduction offset +0.34 eV, dipole −1.16 eV and work of separation 0.87 J/m², with a bare ionisation energy of 4.53 eV for InGaSb₂ and Sb–O nearest across (its joined cell's furthest atom, of O, moved 1.12 Å; less sure, for a field in a slab, charge in r²SCAN's own bands and states deep in a bare slab's gap)"], "bonding": "shortest distance across 1.88 Å (Ga–O, the film's atom first); contacts within 1.17 times their covalent radii and 0.7 Å of both atoms' shortest: Ga–O 3.4 per nm² at 1.88–2.09 Å, Sb–O 1.1 per nm² at 2.08 Å, Sb–In 1.1 per nm² at 2.85 Å, Sb–Ga 1.1 per nm² at 2.90 Å", "structure": {"cell_A": [[6.643, 0.0, 0.0], [0.0, 13.332, 0.0], [0.0, 0.0, 53.76]], "symbols": "O O Ga O In In O Ga O O O O Ga O In In O Ga O O O O Ga O In In O Ga O O O O Ga O In In O Ga O O O O Ga O In In O Ga O O O O Ga O In In O Ga O O O O Ga O In In O Ga O O O O Ga O In In O Ga O O O O Ga O In In O Ga O O O O Ga O In In O Ga O O O O Ga O In In O Ga O O O O Ga O In In O Ga O O O O Ga O In In O Ga O O O O Ga O In In O Ga O O In Sb Ga Sb In Sb Ga Sb In Sb Ga Sb In Sb Ga Sb In Sb Ga Sb In Sb Ga Sb In Sb Ga Sb In Sb Ga Sb In Sb Ga Sb In Sb Ga Sb In Sb Ga Sb In Sb Ga Sb In Sb Ga Sb In Sb Ga Sb In Sb Ga Sb", "substrate_atoms": 140, "positions_from_the_learned_potential_A": [[1.64, 6.36, 7.23], [1.66, 2.35, 7.51], [0.0, 2.12, 8.17], [6.64, 10.96, 8.0], [6.63, 5.93, 8.27], [1.66, 12.19, 8.65], [6.64, 0.28, 8.83], [0.0, 9.48, 9.12], [6.64, 7.76, 9.69], [0.0, 3.12, 9.81], [1.66, 10.02, 9.88], [1.67, 5.36, 9.79], [1.66, 3.62, 10.61], [1.66, 12.45, 10.8], [1.66, 7.05, 11.06], [0.0, 0.51, 11.09], [1.66, 1.82, 11.5], [1.66, 10.68, 11.65], [1.66, 8.87, 12.35], [1.66, 4.42, 12.39], [0.0, 11.05, 12.45], [3.32, 6.61, 12.38], [3.32, 4.83, 13.26], [0.0, 0.34, 13.28], [0.0, 8.37, 13.69], [1.66, 1.7, 13.69], [3.32, 3.06, 14.1], [0.0, 11.91, 14.12], [0.0, 10.14, 14.97], [0.0, 5.65, 14.99], [1.66, 12.32, 14.99], [1.66, 7.83, 15.01], [1.66, 6.07, 15.85], [1.66, 1.58, 15.87], [1.66, 9.61, 16.28], [0.0, 2.94, 16.28], [1.66, 4.3, 16.7], [1.66, 13.15, 16.72], [1.66, 11.38, 17.56], [1.66, 6.9, 17.58], [0.0, 0.23, 17.58], [3.32, 9.07, 17.6], [3.32, 7.31, 18.45], [0.0, 2.82, 18.47], [0.0, 10.85, 18.88], [1.66, 4.18, 18.88], [3.32, 5.55, 19.29], [0.0, 1.06, 19.31], [0.01, 12.62, 20.21], [6.64, 8.11, 20.19], [1.66, 1.48, 20.17], [1.66, 10.34, 20.23], [1.66, 8.59, 20.97], [1.65, 4.1, 21.13], [1.68, 12.09, 21.5], [6.63, 5.55, 21.41], [1.69, 6.84, 21.79], [1.67, 2.32, 21.86], [1.75, 0.53, 22.69], [1.64, 9.33, 22.77], [6.64, 2.5, 22.85], [3.34, 11.55, 23.07], [3.37, 9.75, 23.51], [0.11, 5.48, 23.58], [0.03, 0.27, 23.93], [1.72, 7.03, 23.89], [3.36, 8.22, 24.56], [6.54, 3.78, 24.24], [1.53, 3.49, 25.19], [1.63, 13.26, 25.33], [4.96, 6.36, 7.23], [4.99, 2.35, 7.51], [3.32, 2.12, 8.17], [3.32, 10.96, 8.0], [3.31, 5.93, 8.27], [4.98, 12.19, 8.65], [3.32, 0.28, 8.83], [3.32, 9.48, 9.12], [3.32, 7.76, 9.69], [3.32, 3.12, 9.81], [4.98, 10.02, 9.88], [4.99, 5.36, 9.79], [4.98, 3.62, 10.61], [4.98, 12.45, 10.8], [4.98, 7.05, 11.06], [3.32, 0.51, 11.09], [4.98, 1.82, 11.5], [4.98, 10.68, 11.65], [4.98, 8.87, 12.35], [4.98, 4.42, 12.39], [3.32, 11.05, 12.45], [6.64, 6.61, 12.38], [6.64, 4.83, 13.26], [3.32, 0.34, 13.28], [3.32, 8.37, 13.69], [4.98, 1.7, 13.69], [6.64, 3.06, 14.1], [3.32, 11.91, 14.12], [3.32, 10.14, 14.97], [3.32, 5.65, 14.99], [4.98, 12.32, 14.99], [4.98, 7.83, 15.01], [4.98, 6.07, 15.85], [4.98, 1.58, 15.87], [4.98, 9.61, 16.28], [3.32, 2.94, 16.28], [4.98, 4.3, 16.7], [4.98, 13.15, 16.72], [4.98, 11.38, 17.56], [4.98, 6.9, 17.58], [3.32, 0.23, 17.58], [6.64, 9.07, 17.6], [6.64, 7.31, 18.45], [3.32, 2.82, 18.47], [3.32, 10.85, 18.88], [4.98, 4.18, 18.88], [6.64, 5.55, 19.29], [3.32, 1.06, 19.31], [3.33, 12.6, 20.23], [3.35, 8.15, 20.18], [4.98, 1.5, 20.18], [4.99, 10.32, 20.23], [5.0, 8.56, 21.02], [4.98, 4.09, 21.17], [4.99, 12.06, 21.5], [3.34, 5.49, 21.44], [4.96, 6.84, 21.99], [4.93, 2.3, 21.9], [4.91, 0.49, 22.67], [5.07, 9.39, 22.75], [3.27, 2.63, 22.87], [0.04, 11.64, 22.92], [6.63, 9.9, 23.73], [3.22, 5.5, 23.72], [3.34, 0.17, 24.12], [5.0, 6.83, 24.22], [0.17, 8.16, 24.69], [3.24, 3.77, 24.39], [4.91, 3.46, 24.99], [5.09, 0.61, 25.31], [3.61, 1.57, 45.77], [2.13, 3.79, 46.53], [0.78, 3.79, 44.22], [5.9, 1.57, 44.17], [4.06, 1.57, 41.99], [2.3, 3.8, 41.99], [0.74, 3.8, 39.8], [5.85, 1.58, 39.8], [4.06, 1.57, 37.61], [2.3, 3.8, 37.61], [0.74, 3.8, 35.42], [5.85, 1.58, 35.43], [4.06, 1.57, 33.24], [2.3, 3.8, 33.24], [0.66, 3.84, 31.13], [5.89, 1.56, 31.07], [3.89, 1.57, 29.09], [2.31, 3.85, 29.04], [0.69, 3.67, 26.99], [5.79, 1.39, 27.07], [3.61, 6.01, 45.77], [2.13, 8.23, 46.53], [0.78, 8.24, 44.22], [5.9, 6.02, 44.17], [4.06, 6.02, 41.99], [2.3, 8.24, 41.99], [0.74, 8.24, 39.8], [5.85, 6.02, 39.8], [4.06, 6.02, 37.61], [2.3, 8.24, 37.61], [0.74, 8.24, 35.42], [5.85, 6.02, 35.43], [4.06, 6.02, 33.24], [2.3, 8.24, 33.24], [0.83, 8.28, 30.97], [5.86, 6.09, 31.06], [3.99, 6.09, 28.94], [2.27, 8.29, 28.67], [0.25, 8.29, 26.79], [5.75, 5.92, 26.81], [3.61, 10.46, 45.77], [2.13, 12.68, 46.53], [0.78, 12.68, 44.22], [5.9, 10.46, 44.17], [4.06, 10.46, 41.99], [2.3, 12.69, 41.99], [0.74, 12.69, 39.8], [5.85, 10.46, 39.8], [4.06, 10.46, 37.61], [2.3, 12.69, 37.61], [0.74, 12.69, 35.42], [5.85, 10.46, 35.43], [4.06, 10.46, 33.24], [2.3, 12.69, 33.24], [0.7, 12.62, 31.1], [5.83, 10.42, 30.99], [4.16, 10.4, 28.68], [2.41, 12.57, 29.06], [0.88, 12.71, 26.99], [5.88, 10.69, 26.36]], "relaxed_positions_A": [[1.64, 6.36, 7.23], [1.66, 2.35, 7.51], [0.0, 2.12, 8.17], [6.64, 10.96, 8.0], [6.63, 5.93, 8.27], [1.66, 12.19, 8.65], [6.64, 0.28, 8.83], [0.0, 9.48, 9.12], [6.64, 7.76, 9.69], [0.0, 3.12, 9.81], [1.66, 10.02, 9.88], [1.67, 5.36, 9.79], [1.66, 3.62, 10.61], [1.66, 12.45, 10.8], [1.66, 7.05, 11.06], [0.0, 0.51, 11.09], [1.66, 1.82, 11.5], [1.66, 10.68, 11.65], [1.66, 8.87, 12.35], [1.66, 4.42, 12.39], [0.0, 11.05, 12.45], [3.32, 6.61, 12.38], [3.32, 4.83, 13.26], [0.0, 0.34, 13.28], [0.0, 8.37, 13.69], [1.66, 1.7, 13.69], [3.32, 3.06, 14.1], [0.0, 11.91, 14.12], [0.0, 10.14, 14.97], [0.0, 5.65, 14.99], [1.66, 12.32, 14.99], [1.66, 7.83, 15.01], [1.66, 6.07, 15.85], [1.66, 1.58, 15.87], [1.66, 9.61, 16.28], [0.0, 2.94, 16.28], [1.66, 4.3, 16.7], [1.66, 13.15, 16.72], [1.66, 11.38, 17.56], [1.66, 6.9, 17.58], [0.0, 0.23, 17.58], [3.32, 9.07, 17.6], [3.32, 7.31, 18.45], [0.0, 2.82, 18.47], [0.0, 10.85, 18.88], [1.66, 4.18, 18.88], [3.32, 5.55, 19.29], [0.0, 1.06, 19.31], [0.01, 12.62, 20.2], [6.64, 8.11, 20.18], [1.66, 1.48, 20.16], [1.66, 10.33, 20.22], [1.67, 8.58, 20.98], [1.64, 4.08, 21.11], [1.68, 12.09, 21.51], [6.64, 5.53, 21.43], [1.69, 6.83, 21.8], [1.68, 2.3, 21.87], [1.75, 0.53, 22.69], [1.64, 9.33, 22.76], [6.64, 2.52, 22.84], [3.34, 11.53, 23.03], [3.37, 9.74, 23.53], [0.1, 5.47, 23.6], [0.02, 0.26, 23.94], [1.72, 7.0, 23.92], [3.36, 8.21, 24.57], [6.54, 3.76, 24.25], [1.54, 3.5, 25.22], [1.61, 13.2, 25.34], [4.96, 6.36, 7.23], [4.99, 2.35, 7.51], [3.32, 2.12, 8.17], [3.32, 10.96, 8.0], [3.31, 5.93, 8.27], [4.98, 12.19, 8.65], [3.32, 0.28, 8.83], [3.32, 9.48, 9.12], [3.32, 7.76, 9.69], [3.32, 3.12, 9.81], [4.98, 10.02, 9.88], [4.99, 5.36, 9.79], [4.98, 3.62, 10.61], [4.98, 12.45, 10.8], [4.98, 7.05, 11.06], [3.32, 0.51, 11.09], [4.98, 1.82, 11.5], [4.98, 10.68, 11.65], [4.98, 8.87, 12.35], [4.98, 4.42, 12.39], [3.32, 11.05, 12.45], [6.64, 6.61, 12.38], [6.64, 4.83, 13.26], [3.32, 0.34, 13.28], [3.32, 8.37, 13.69], [4.98, 1.7, 13.69], [6.64, 3.06, 14.1], [3.32, 11.91, 14.12], [3.32, 10.14, 14.97], [3.32, 5.65, 14.99], [4.98, 12.32, 14.99], [4.98, 7.83, 15.01], [4.98, 6.07, 15.85], [4.98, 1.58, 15.87], [4.98, 9.61, 16.28], [3.32, 2.94, 16.28], [4.98, 4.3, 16.7], [4.98, 13.15, 16.72], [4.98, 11.38, 17.56], [4.98, 6.9, 17.58], [3.32, 0.23, 17.58], [6.64, 9.07, 17.6], [6.64, 7.31, 18.45], [3.32, 2.82, 18.47], [3.32, 10.85, 18.88], [4.98, 4.18, 18.88], [6.64, 5.55, 19.29], [3.32, 1.06, 19.31], [3.33, 12.61, 20.2], [3.35, 8.15, 20.17], [4.98, 1.5, 20.16], [4.99, 10.32, 20.22], [5.0, 8.54, 21.02], [4.99, 4.08, 21.14], [4.99, 12.06, 21.5], [3.33, 5.46, 21.47], [4.96, 6.82, 21.97], [4.93, 2.29, 21.9], [4.91, 0.5, 22.66], [5.07, 9.36, 22.75], [3.28, 2.67, 22.85], [0.04, 11.62, 22.91], [6.64, 9.89, 23.71], [3.23, 5.48, 23.73], [3.34, 0.13, 24.16], [4.99, 6.83, 24.22], [0.18, 8.19, 24.71], [3.25, 3.75, 24.41], [4.93, 3.46, 25.04], [5.08, 0.57, 25.33], [3.6, 1.57, 45.81], [2.11, 3.79, 46.57], [0.77, 3.8, 44.26], [5.89, 1.58, 44.21], [4.04, 1.58, 42.03], [2.28, 3.8, 42.03], [0.73, 3.8, 39.84], [5.84, 1.58, 39.84], [4.04, 1.58, 37.65], [2.28, 3.8, 37.65], [0.73, 3.8, 35.46], [5.84, 1.58, 35.46], [4.04, 1.58, 33.28], [2.28, 3.8, 33.27], [0.65, 3.83, 31.16], [5.85, 1.57, 31.1], [3.89, 1.56, 29.07], [2.29, 3.84, 29.07], [0.7, 3.69, 27.0], [5.82, 1.44, 27.07], [3.6, 6.02, 45.81], [2.11, 8.24, 46.57], [0.77, 8.24, 44.26], [5.89, 6.02, 44.21], [4.04, 6.02, 42.03], [2.28, 8.25, 42.03], [0.73, 8.25, 39.84], [5.84, 6.02, 39.84], [4.04, 6.02, 37.65], [2.28, 8.25, 37.65], [0.73, 8.25, 35.46], [5.84, 6.02, 35.46], [4.04, 6.02, 33.28], [2.28, 8.25, 33.27], [0.82, 8.28, 31.01], [5.83, 6.09, 31.09], [3.97, 6.09, 28.96], [2.26, 8.31, 28.69], [0.26, 8.33, 26.79], [5.76, 5.94, 26.82], [3.6, 10.46, 45.81], [2.11, 12.68, 46.57], [0.77, 12.69, 44.26], [5.89, 10.47, 44.21], [4.04, 10.47, 42.03], [2.28, 12.69, 42.03], [0.73, 12.69, 39.84], [5.84, 10.47, 39.84], [4.04, 10.47, 37.65], [2.28, 12.69, 37.65], [0.73, 12.69, 35.46], [5.84, 10.47, 35.46], [4.04, 10.47, 33.28], [2.28, 12.69, 33.27], [0.68, 12.63, 31.14], [5.82, 10.42, 31.03], [4.15, 10.43, 28.72], [2.37, 12.58, 29.08], [0.85, 12.71, 26.99], [5.81, 10.7, 26.36]], "largest_force_eV_per_A": 0.022}, "notes_on_the_results": {"warnings": ["The slab of InGaO₃ carries a field, by which its levels are put 0.41 eV lower at the interface than in its middle. The values are less sure for that.", "Alone, the slab of InGaO₃ has states deep in its gap, as a face that isn't fully reconstructed does. Its bare levels, the dipole and the work may therefore be far from a real surface's, and so may the line-up where the crystals hardly bond.", "r²SCAN inverts InGaSb₂'s bands, at least with spin–orbit coupling, so its shifts are those of its p and s levels at Γ, which were told apart once beforehand. Its edges are less sure for that.", "In r²SCAN's narrower gaps the two crystals' bands overlap, so charge that passes between them may make the offsets too small."]}, "run_times": ["structure search with the learned potential PET-MAD and D3 (200 atoms): 1,340 s on 16 vCPUs (AMD EPYC).", "r²SCAN+rVV10 potentials and edges of a bulk crystal in our DFT code, 2 runs (4 to 10 atoms): 4 to 6 s each on 16 vCPUs (AMD EPYC).", "HSE06 band edges of a bulk crystal in our DFT code, 2 runs (4 to 10 atoms): 6 to 8 s each on 16 vCPUs (AMD EPYC).", "r²SCAN+rVV10 relaxation of a slab in our DFT code, 5 runs (60 to 200 atoms): 103 to 1,332 s each on 16 vCPUs (AMD EPYC).", "r²SCAN+rVV10 single point of a slab in our DFT code, 5 runs (60 to 200 atoms): 35 to 434 s each on 16 vCPUs (AMD EPYC)."]}